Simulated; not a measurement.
{"title": "Diffusion of I through β-Ta, as an interstitial", "series": ["I in elemental metals, between the sites", "Light impurities in β-Ta, between the sites"], "method": "Plane-wave PAW DFT in VASP 6.6.1, in a neutral periodic cell of the ideal crystal, of fixed size, with no spin–orbit coupling. The supercells have no spin, though PBEsol tested the guest's main structures for a moment. The learned potentials PET-OMat-S 1.0 and PET-MAD-S 1.6 proposed structures and shaped the optimiser's steps, and give none of the values. r²SCAN relaxed them with quicker settings: a coarse 2×2×2 k-mesh, a smearing of 0.2 eV, a cutoff of 400 eV, and softer PAW datasets, some with fewer semicore shells. Those also gave the guest's force constants, by central differences with the host held still. Its final energies are single points at 500 eV, with the recommended or harder datasets, on a 4×4×4 mesh in the coarse mesh's density (Harris's energy), extrapolated from a smearing of 0.1 eV to none. For those each structure was given any symmetry that it had within 0.1 Å, and stretched to those datasets' lattice, which was relaxed at 800 eV. r²SCAN+rVV10, PBEsol and RPBE gave single points at those structures on the coarse mesh, stretched to each one's own lattice (for r²SCAN+rVV10 only to first order, by the pressure), and take r²SCAN's correction for the mesh and its force constants. Each relaxed its own gases and elements.", "search": "Between them the potentials found 50 forms and tried 196 paths. r²SCAN's runs on those that could matter numbered 58 for single points, 1 for relaxations and 12 for searches for saddles. Each new saddle that converged was followed down to its ends. Twenty random cases were searched again, harder and from another seed but with the same potentials. They gave no path that was over 0.02 eV (1%) lower. The guest may push out a host atom that stays near, but the crystal has no other defect. In a real film, grain boundaries are often much faster than the lattice.", "definitions": "A migration barrier is the highest saddle of the lowest path found on which the guest can travel without end in those directions, over its lowest form. Directions are on the conventional cell's three axes. The diffusivity is a lone interstitial's, from harmonic transition-state theory for each hop found, summed over the crystal's network of them. It counts only the guest's own vibrations, and leaves out the host's, tunnelling, recrossing, expansion, melting and changes of phase. The theory fails where a barrier is under a few kT, and an error of 0.1 eV is 0.75 decades at 400 °C. The activation energy and D₀ are those of the tangent to ln D against 1/kT. The permeability is the interstitials' steady flux times a film's thickness, with 1 bar of each named gas on one side and no guest on the other. It assumes a dilute solution, surfaces in equilibrium with the gases, and that no compound of the guest forms, so under a reactive gas it's only a coefficient, to be scaled down to the guest's real activity. A relaxation volume is the defect's swelling of the crystal at a fixed shape: the rise in the cell's pressure times its volume, over the bulk modulus for an even scaling of the perfect crystal. A free crystal's can differ much where the crystal is anisotropic or its atoms shift under pressure, and a small one even in sign. The strain energy is roughly what the even swelling would release, and hasn't been taken off.", "known_errors": "We found no sound measurement for this sort of guest and host, so these values are unchecked. In tests, a still finer mesh moved barriers by up to 0.04 eV (3%) in eight cases, harder datasets at 600 eV by up to 0.01 eV (1%) in six, and a self-consistent density by as much in five. The fine mesh's own correction can be 0.2 eV (about 10%), so the path that the coarse one chose may not be quite the lowest. The cell's size wasn't tested. Relaxation volumes come from the coarse mesh, and were up to 12% off for five interstitials, and probably about 20% for copper's vacancy, though one doubtful test gave 50%. A hop that seemed to lie well under the highest had only one single point, which can miss its top.", "doubts": ["Some of these results are doubtful; see the notes after them."], "host": {"name": "β-Ta", "structure": "σ type (the β phase)", "space_group": "P4_2/mnm (136)", "r²SCAN lattice constants, Å": [10.221, 10.221, 5.308], "r²SCAN bulk modulus, under a uniform stretch with no relaxation, GPa": 206, "supercell": "120 sites, about 14 Å or more from their images"}, "traps": "In r²SCAN, a vacancy binds this guest by 6.49 eV. With vacancies in equilibrium, r²SCAN has only about 10^-25 of the guests as interstitials at 400 °C. So a measured diffusivity would be that much lower, unless the guest moves faster with vacancies, which wasn't calculated. Such traps lower the effective diffusivity, but not the steady permeation by interstitials.", "values": {"migration barrier in all three dimensions, eV": {"static": {"r²SCAN": 1.79, "r²SCAN+rVV10": 1.82, "PBEsol": 1.75, "RPBE": 1.57}, "with zero-point energies": {"r²SCAN": 1.78, "r²SCAN+rVV10": 1.81, "PBEsol": 1.75, "RPBE": 1.56}}, "agreement": "r²SCAN, r²SCAN+rVV10, PBEsol and RPBE put the lowest static barrier from 1.57 to 1.82 eV, a spread of 14% of r²SCAN's value.", "diffusivity in the fastest direction": {"direction, in r²SCAN at 400 °C": "within the (0 0 1) plane", "log₁₀ D, with D in m²/s": {"100 °C": {"r²SCAN": -30.1, "r²SCAN+rVV10": -30.6, "PBEsol": -29.6, "RPBE": -27.1}, "400 °C": {"r²SCAN": -19.4, "r²SCAN+rVV10": -19.6, "PBEsol": -19.1, "RPBE": -17.7}, "800 °C": {"r²SCAN": -14.5, "r²SCAN+rVV10": -14.6, "PBEsol": -14.3, "RPBE": -13.4}}, "activation energy at 400 °C, eV": {"r²SCAN": 1.78, "r²SCAN+rVV10": 1.81, "PBEsol": 1.75, "RPBE": 1.55}, "log₁₀ D₀ at 400 °C, with D₀ in m²/s": {"r²SCAN": -6.1, "r²SCAN+rVV10": -6.1, "PBEsol": -6.0, "RPBE": -6.1}}, "diffusivity in the slowest direction": {"direction, in r²SCAN at 400 °C": "along [0 0 1]", "log₁₀ D, with D in m²/s": {"100 °C": {"r²SCAN": -30.4, "r²SCAN+rVV10": -30.8, "PBEsol": -29.9, "RPBE": -27.4}, "400 °C": {"r²SCAN": -19.7, "r²SCAN+rVV10": -19.9, "PBEsol": -19.4, "RPBE": -18.0}, "800 °C": {"r²SCAN": -14.7, "r²SCAN+rVV10": -14.9, "PBEsol": -14.5, "RPBE": -13.7}}, "activation energy at 400 °C, eV": {"r²SCAN": 1.78, "r²SCAN+rVV10": 1.81, "PBEsol": 1.75, "RPBE": 1.55}, "log₁₀ D₀ at 400 °C, with D₀ in m²/s": {"r²SCAN": -6.4, "r²SCAN+rVV10": -6.4, "PBEsol": -6.3, "RPBE": -6.4}}, "log₁₀ of the permeability in the fastest direction, in atoms m⁻¹ s⁻¹": {"under I₂": {"100 °C": {"r²SCAN": -73.8, "r²SCAN+rVV10": -71.3, "PBEsol": -66.3, "RPBE": -74.8}, "400 °C": {"r²SCAN": -33.3, "r²SCAN+rVV10": -32.0, "PBEsol": -29.2, "RPBE": -33.9}, "800 °C": {"r²SCAN": -14.6, "r²SCAN+rVV10": -13.7, "PBEsol": -12.0, "RPBE": -14.9}}, "under HI and H₂": {"100 °C": {"r²SCAN": -75.5, "r²SCAN+rVV10": -72.9, "PBEsol": -68.1, "RPBE": -76.0}, "400 °C": {"r²SCAN": -34.5, "r²SCAN+rVV10": -33.0, "PBEsol": -30.4, "RPBE": -34.8}, "800 °C": {"r²SCAN": -15.4, "r²SCAN+rVV10": -14.5, "PBEsol": -12.9, "RPBE": -15.6}}}}, "the lowest form, in r²SCAN": {"form": "The guest lies 0.84 Å from the nearest site, which is one of Ta. Sites with no atom of their own within 0.7 Å: Ta (0.8 Å from the guest), Ta (3.5 Å from the guest). An atom of Ta (2.6 Å from the guest) lies off the sites, or shares one. An atom of Ta (4.0 Å from the guest) lies off the sites, or shares one.", "guest's nearest atoms' distances, Å": {"Ta": [2.62, 2.67, 2.67, 2.77, 2.8, 2.8, 2.93, 2.93, 2.97, 3.37]}, "guest's Bader charge, e": -1.12, "guest's Bader volume, Å³": 22.4, "quanta of the guest's vibrations, meV": [19, 23, 27], "relaxation volume, Å³": 26.5, "strain energy of the fixed cell, eV": 0.2, "atoms around the guest (x y z from it, Å)": "Ta -0.74 -0.74 2.40; Ta 1.08 -1.28 -2.08; Ta -1.28 1.08 -2.08; Ta 1.94 1.94 -0.46; Ta 2.52 -0.79 0.93; Ta -0.79 2.52 0.93; Ta 0.50 -2.76 0.85; Ta -2.76 0.50 0.85; Ta -2.06 -2.06 -0.55; Ta 1.79 1.79 2.22"}, "the highest saddle for travel in all three dimensions, in r²SCAN": {"on a hop in which": "the guest moves 2.18 Å and an atom of Ta moves 1.52 Å", "form": "The guest lies 1.26 Å from the nearest site, which is one of Ta. Site with no atom of its own within 0.7 Å: Ta (1.3 Å from the guest). An atom of Ta (2.5 Å from the guest) lies off the sites, or shares one.", "guest's nearest atoms' distances, Å": {"Ta": [2.48, 2.59, 2.6, 2.63, 2.67, 2.85, 2.96, 3.22]}, "guest's Bader charge, e": -1.04, "guest's Bader volume, Å³": 21.8, "quanta of the guest's vibrations across the path, meV": [22, 32], "relaxation volume, Å³": 30.1, "strain energy of the fixed cell, eV": 0.26, "atoms around the guest (x y z from it, Å)": "Ta -2.26 0.99 -0.30; Ta 2.10 -0.01 1.51; Ta 1.71 1.17 -1.57; Ta -0.31 -2.23 1.37; Ta 0.92 -1.92 -1.61; Ta -1.25 0.53 2.51; Ta -1.09 0.49 -2.70; Ta 1.08 2.76 1.26; Ta -1.98 -2.44 -1.42; Ta -0.57 3.13 -1.43"}, "path": {"about": "These hops can be repeated without end, with any steps between forms that differ by under 0.35 Å, which are taken to have no barrier and aren't listed. Energies here are r²SCAN's with the quicker settings, which can be 0.1 eV or more off, over form A, which is the lowest. A form with no energy wasn't fully relaxed in DFT, and its shape may be a learned potential's. A is in none of these hops, so the barrier includes their forms' height over it, and reaching them from A may cost more.", "forms": {"A": {"energy, eV": 0.0, "form": "The guest lies 0.84 Å from the nearest site, which is one of Ta. Sites with no atom of their own within 0.7 Å: Ta (0.8 Å from the guest), Ta (3.5 Å from the guest). An atom of Ta (2.6 Å from the guest) lies off the sites, or shares one. An atom of Ta (4.0 Å from the guest) lies off the sites, or shares one.", "guest's nearest atoms' distances, Å": {"Ta": [2.62, 2.67, 2.67, 2.77, 2.8, 2.8, 2.93, 2.93, 2.97, 3.37]}}, "B": {"energy, eV": null, "form": "The guest lies 1.73 Å from the nearest site, which is one of Ta. Site with no atom of its own within 0.7 Å: Ta (1.7 Å from the guest). An atom of Ta (2.5 Å from the guest) lies off the sites, or shares one.", "guest's nearest atoms' distances, Å": {"Ta": [2.49, 2.52, 2.59, 2.6, 2.77, 2.85, 3.03]}}, "C": {"energy, eV": null, "form": "The guest lies 1.18 Å from the nearest site, which is one of Ta. Site with no atom of its own within 0.7 Å: Ta (1.2 Å from the guest). An atom of Ta (2.5 Å from the guest) lies off the sites, or shares one.", "guest's nearest atoms' distances, Å": {"Ta": [2.5, 2.56, 2.59, 2.85, 2.85, 2.86, 2.87, 2.93, 2.97]}}, "D": {"energy, eV": null, "form": "The guest lies 1.29 Å from the nearest site, which is one of Ta. Site with no atom of its own within 0.7 Å: Ta (1.3 Å from the guest). An atom of Ta (2.5 Å from the guest) lies off the sites, or shares one.", "guest's nearest atoms' distances, Å": {"Ta": [2.46, 2.56, 2.56, 2.69, 2.84, 2.85, 2.98, 2.99, 3.12]}}, "E": {"energy, eV": null, "form": "The guest lies 0.78 Å from the nearest site, which is one of Ta. Sites with no atom of their own within 0.7 Å: Ta (0.8 Å from the guest), Ta (3.6 Å from the guest). An atom of Ta (2.6 Å from the guest) lies off the sites, or shares one. An atom of Ta (4.1 Å from the guest) lies off the sites, or shares one.", "guest's nearest atoms' distances, Å": {"Ta": [2.58, 2.62, 2.72, 2.79, 2.83, 2.86, 3.05, 3.06, 3.12, 3.2]}}, "F": {"energy, eV": null, "form": "The guest lies 0.85 Å from the nearest site, which is one of Ta. Site with no atom of its own within 0.7 Å: Ta (0.8 Å from the guest). An atom of Ta (2.5 Å from the guest) lies off the sites, or shares one.", "guest's nearest atoms' distances, Å": {"Ta": [2.54, 2.67, 2.68, 2.7, 2.73, 2.87, 3.0, 3.11, 3.18]}}, "G": {"energy, eV": null, "form": "The guest lies 0.79 Å from the nearest site, which is one of Ta. Sites with no atom of their own within 0.7 Å: Ta (0.8 Å from the guest), Ta (3.6 Å from the guest). An atom of Ta (2.6 Å from the guest) lies off the sites, or shares one. An atom of Ta (4.2 Å from the guest) lies off the sites, or shares one.", "guest's nearest atoms' distances, Å": {"Ta": [2.57, 2.62, 2.71, 2.8, 2.81, 2.88, 2.99, 3.13, 3.13, 3.18]}}, "H": {"energy, eV": null, "form": "The guest lies 1.82 Å from the nearest site, which is one of Ta. Sites with no atom of their own within 0.7 Å: Ta (1.8 Å from the guest), Ta (1.9 Å from the guest). An atom of Ta (2.6 Å from the guest) lies off the sites, or shares one. An atom of Ta (2.6 Å from the guest) lies off the sites, or shares one.", "guest's nearest atoms' distances, Å": {"Ta": [2.5, 2.55, 2.56, 2.59, 2.82, 3.01, 3.08, 3.21]}}}, "hops": [{"from": "B", "to": "C", "in which": "the guest moves 2.18 Å and an atom of Ta moves 1.52 Å", "top, eV": 1.76}, {"from": "C", "to": "D", "top, eV": null, "note": "No saddle was shown to join these forms. The path is a learned potential's or a straight one, which DFT checked only by single points."}, {"from": "D", "to": "E", "in which": "the guest moves 1.36 Å and an atom of Ta moves 1.34 Å", "top, eV": 1.56}, {"from": "E", "to": "F", "in which": "an atom of Ta moves 2.2 Å", "top, eV": 1.52}, {"from": "F", "to": "G", "top, eV": null, "note": "No saddle was shown to join these forms. The path is a learned potential's or a straight one, which DFT checked only by single points."}, {"from": "G", "to": "H", "in which": "the guest moves 2.25 Å and an atom of Ta moves 1.79 Å", "top, eV": 1.58}]}, "notes_on_the_results": {"doubts": ["The fixed cell holds 0.26 eV of strain with the highest saddle, and in a larger one its energy would probably be lower by half of that or more."]}, "run_times": ["a perfect crystal, relaxed in r²SCAN in VASP, 3 runs (1 to 30 atoms): 60 to 4,807 s each on 32 vCPUs (AMD EPYC).", "a perfect crystal, relaxed in PBEsol in VASP, 2 runs (1 to 30 atoms): 65 to 2,966 s each on 32 vCPUs (AMD EPYC, Intel Xeon).", "a perfect crystal, relaxed in RPBE in VASP, 2 runs (1 to 30 atoms): 53 to 4,966 s each on 32 vCPUs (AMD EPYC, Intel Xeon).", "a perfect crystal, relaxed in r²SCAN+rVV10 in VASP, 2 runs (1 to 30 atoms): 73 to 3,848 s each on 32 vCPUs (AMD EPYC).", "a reference gas, relaxed in r²SCAN in VASP, with its vibrations, 3 runs (2 atoms): 191 to 381 s each on 16 vCPUs (AMD EPYC, Intel Xeon).", "a reference gas, relaxed in PBEsol in VASP, with its vibrations, 3 runs (2 atoms): 65 to 195 s each on 16 vCPUs (AMD EPYC).", "a reference gas, relaxed in RPBE in VASP, with its vibrations, 3 runs (2 atoms): 65 to 102 s each on 16 vCPUs (AMD EPYC).", "a reference gas, relaxed in r²SCAN+rVV10 in VASP, with its vibrations, 3 runs (2 atoms): 435 to 550 s each on 16 vCPUs (AMD EPYC, Intel Xeon).", "single points in r²SCAN and r²SCAN+rVV10 in VASP, with Bader charges by critic2, and r²SCAN's levels on the fine mesh, 7 runs (120 to 121 atoms): 6,000 to 17,172 s each on 32 vCPUs (AMD EPYC, Intel Xeon).", "a PBEsol single point in VASP, on the coarse mesh, 7 runs (120 to 121 atoms): 1,603 to 2,415 s each on 16 vCPUs (AMD EPYC, Intel Xeon).", "a RPBE single point in VASP, on the coarse mesh, 7 runs (120 to 121 atoms): 1,374 to 2,178 s each on 16 vCPUs (AMD EPYC, Intel Xeon).", "a search for forms and paths with the learned potential PET-OMat-S 1.0, which only proposes structures (121 atoms): 1,442 s on 8 vCPUs (AMD EPYC).", "a search for forms and paths with the learned potential PET-MAD-S 1.6, which only proposes structures (121 atoms): 3,208 s on 8 vCPUs (AMD EPYC).", "the choice of the next runs, with any further paths from the learned potential PET-OMat-S 1.0, 7 runs: 3 to 159 s each on 4 vCPUs (AMD EPYC, Intel Xeon).", "a r²SCAN single point in VASP, to screen a proposed structure, 58 runs (121 atoms): 1,264 to 5,331 s each on 16 vCPUs (AMD EPYC, Intel Xeon).", "a r²SCAN relaxation in VASP, with the guest's force constants (121 atoms): 5,730 s on 32 vCPUs (AMD EPYC).", "a r²SCAN search for a saddle in VASP, with the guest's force constants and a descent to its ends, 9 runs (121 atoms): 7,357 to 36,704 s each on 32 vCPUs (AMD EPYC, Intel Xeon).", "a r²SCAN search for a saddle in VASP, from an elastic band, with the guest's force constants and a descent to its ends, 3 runs (121 atoms): 11,127 to 45,212 s each on 32 vCPUs (AMD EPYC, Intel Xeon).", "the choice of the next runs, with any further paths from the learned potential PET-OMat-S 1.0, 3 runs: 2 to 52 s each on 16 vCPUs (Intel Xeon 6975P-C, Intel Xeon Platinum 8488C).", "a learned potential's force constants, which shape the optimiser's steps (121 atoms): 25 s on 16 vCPUs (Intel Xeon 6975P-C).", "PBEsol single points in VASP, with and without spin, 2 runs (121 atoms): 3,168 to 5,404 s each on 16 vCPUs (AMD EPYC, Intel Xeon)."]}